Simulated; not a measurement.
{"property": "binding of a point defect to a dislocation", "host": "W", "host_structure": "bcc", "dislocation": "1/2⟨111⟩ screw dislocation", "burgers_vector": "1/2⟨111⟩, 2.73 Å long", "line": "⟨111⟩", "defect": "Ta in place of W", "series": ["Substitutes for W, and its vacancy, at the 1/2⟨111⟩ screw dislocation in W, by defect", "Ta in place of W at the dislocations of W, by dislocation", "Substitutional Ta at the 1/2⟨111⟩ screw dislocation in bcc elements, by host"], "definition": "The defect's energy in the perfect crystal less that at its best place found at the core, each over the same cell without it, so that a positive value means attraction. The defect is defined by the atoms added and removed, and may take any shape.", "cell": "A periodic cell of 693 atoms, 8.2 Å long along the line, has two straight dislocations of opposite sign. Each lies 24 Å from the nearest other, and the cell was strained to cancel its mean normal stresses across the line, which leaves shear stresses of up to 0.2 GPa. One dislocation takes the defect.", "method": "Plane-wave PAW DFT in our DFT code, at 0 K, with no vibrations or spin–orbit coupling. Every run has a cutoff of 330 eV (the middle of its fade, and below the program's default for many elements), with our DFT code's larger frozen core for W, and Gaussian smearing of 0.25 eV. PBEsol relaxed the structures, at its own lattice. The values in r²SCAN and RPBE are single points on those, scaled to each one's own volume. Each supercell's energy follows our DFT code's search for lower electronic states, magnetic ones included. The reference is a perfect supercell of 216 atoms with the same length along the line. Forces are under 0.02 eV/Å, with the atoms over 11 Å across the line from the defect held, on a 1×1×2 k-mesh that is shifted by a quarter step. Half-shifted meshes of 2×2×8 and 3×3×8 in the two cells, run from the same moments with no new search, change PBEsol's binding by +0.00 eV, which is added to each method's value. They also decide between places within 0.08 eV.", "search": "At the core the learned potential PET-MAD made 22 relaxations, from unlike sites and from random leaps. DFT relaxed 4 structures: the lowest of those and some sites picked for their strain or bonding. The perfect crystal was searched likewise, with 1 in DFT.", "known_errors": "This kind of calculation narrowly missed its check against measurements. r²SCAN gave 9 of 13 bindings within a factor of 1.5 (median error 18%), while H in Al, N in Fe, O in Ta and Ag in Al were 36 to 70% too weak. Differences between like cases had 13 of 16 signs right, but a median error of 53%, where 50% was allowed. That covers only the hosts Al, Fe, Ni, Cu, Ag, Ta and W. In a test with embedded-atom potentials, this cell bound a vacancy 0% more strongly in W and 6% more strongly in Fe than a cell over twice as wide. In 5 DFT repeats, a line at least half as long again changed the binding by 0.015 eV (3%) on average. In 11 random cases, a search twice as wide and from another seed changed none by over 0.03 eV (3%). On nine bindings in Al, Cu, Mo and W, eight of them in smaller cells, r²SCAN in VASP differed by 0.012 eV (2%) on average, and by at most 0.035 eV (9%). On 27 in Al, Nb and Ta it differed by 0.029 eV (4%) on average, and most for Fe, whose moments differed too: by 0.12 eV (14%) in Ta, and by 0.23 eV in Nb, where our DFT code found no binding. In 58 tests of r²SCAN, PBEsol and RPBE on small cells, these settings gave forces within 0.5% of those at 600 eV with the default cores.", "doubts": ["Some of these results are doubtful; see the notes after them."], "binding_energy_eV": {"PBEsol": 0.0, "r²SCAN": 0.0, "RPBE": 0.0}, "agreement": "At least one is within 0.03 eV of zero, so the sign is unsure. They span 0.00 eV.", "by_place": {"about": "PBEsol's binding at each unlike place that it relaxed, on the relaxations' mesh, plus the finer meshes' change of the best place's binding. So the other rows can be 0.1 eV off.", "columns": ["x from the core's middle (Å)", "y", "the clean site's volume (% over the crystal's)", "nearest atoms", "binding (eV)"], "rows": [[-14.2, -9.7, 0.1, "14 W at 2.74–3.17 Å", 0.0], [-12.9, -12.0, 0.1, "14 W at 2.75–3.17 Å", 0.0, "between the dislocations"], [2.6, 1.4, 1.4, "12 W at 2.69–3.21 Å", -0.03], [0.0, 1.5, 3.4, "12 W at 2.69–3.20 Å", -0.07]]}, "structures_in_PBEsol": {"about": "Of the main states. Atoms are given in Å from the guest, with z along the line, and at the core y normal to {110}. The crystal's nearest neighbours are 2.73 Å apart. A Löwdin charge depends on its basis, and suits only a comparison of the two places.", "clean_core": {"atoms_unlike_the_crystal's_by_common_neighbour_analysis_in_2.73_ang_of_line": {"other": 3}}, "at_the_core": {"ang_from_the_core's_middle": 17.2, "clean_site's_Voronoi_volume_percent_over_the_crystal's": 0.1, "nearest_atoms": "14 W at 2.74–3.17 Å", "ang_off_its_site": 0.0, "host_atoms_that_moved_over_0.3_bonds": 0, "Lowdin_charge_e": 0.07, "moment_added_to_the_cell_muB": 0.0, "atoms": ["Ta 0.00 0.00 0.00", "W -2.59 0.00 -0.89", "W -1.29 2.25 0.89", "W 1.30 -2.24 -0.91", "W 0.00 0.00 -2.75", "W 0.00 0.00 2.75", "W 2.59 0.00 0.92", "W -1.30 -2.24 0.93", "W 1.30 2.24 -0.95", "W 1.29 2.24 1.79", "W -1.29 -2.23 -1.81", "W 2.58 0.00 -1.82", "W 1.29 -2.23 1.83", "W -2.58 0.00 1.85", "W -1.29 2.24 -1.85"]}, "in_the_perfect_crystal": {"nearest_atoms": "14 W at 2.75–3.16 Å", "ang_off_its_site": 0.0, "host_atoms_that_moved_over_0.3_bonds": 0, "Lowdin_charge_e": 0.07, "moment_added_to_the_cell_muB": 0.0, "atoms": ["Ta 0.00 0.00 0.00", "W -2.59 0.00 -0.92", "W 2.59 0.00 0.92", "W 1.30 -2.24 -0.92", "W -1.30 -2.24 0.92", "W -1.30 2.24 0.92", "W 0.00 0.00 -2.75", "W 0.00 0.00 2.75", "W 1.30 2.24 -0.92", "W 1.29 2.23 1.82", "W -2.58 0.00 1.82", "W -1.29 -2.23 -1.82", "W 1.29 -2.23 1.82", "W 2.58 0.00 -1.82", "W -1.29 2.23 -1.82"]}}, "notes_on_the_results": {"doubts": ["The defect is hardly bound or is repelled, so the value is only that of the best place tried, 17 Å from the core's middle, and would tend to zero farther out."]}, "run_times": ["PBEsol relaxation of the host alone in the dipole's cell, with a search for lower electronic states, in our DFT code (693 atoms): 180 s on one H200.", "a search of a defect's sites and shapes, with the learned potential PET-MAD, 2 runs (216 to 693 atoms): 81 to 146 s each on 16 vCPUs (AMD EPYC).", "PBEsol relaxation of the defect in the dipole's cell, with a search for lower electronic states, in our DFT code, 3 runs (693 atoms): 172 to 174 s each on one H200.", "PBEsol relaxation of the defect in the dipole's cell, with a search for lower electronic states, in our DFT code (693 atoms): 172 s on one H100.", "PBEsol single point of the host alone in the dipole's cell, on a finer mesh, in our DFT code (693 atoms): 131 s on one H100.", "PBEsol single point of the defect in the dipole's cell, on a finer mesh, in our DFT code, 2 runs (693 atoms): 143 s each on one H100.", "PBEsol single point of the defect in the dipole's cell, on a finer mesh, in our DFT code (693 atoms): 129 s on one H200.", "r²SCAN single point of the defect in the dipole's cell, with a search for lower electronic states, in our DFT code (693 atoms): 262 s on one H200.", "r²SCAN single point of the host alone in the dipole's cell, with a search for lower electronic states, in our DFT code (693 atoms): 254 s on one H200.", "RPBE single point of the defect in the dipole's cell, with a search for lower electronic states, in our DFT code (693 atoms): 147 s on one H200.", "RPBE single point of the host alone in the dipole's cell, with a search for lower electronic states, in our DFT code (693 atoms): 140 s on one H200.", "PBEsol relaxation of the host alone in the perfect supercell, with a search for lower electronic states, in our DFT code (216 atoms): 1,036 s on 8 vCPUs (AMD EPYC).", "PBEsol relaxation of the defect in the perfect supercell, with a search for lower electronic states, in our DFT code (216 atoms): 1,173 s on 8 vCPUs (Intel Xeon).", "PBEsol single point of the host alone in the perfect supercell, on a finer mesh, in our DFT code (216 atoms): 25 s on one H200.", "PBEsol single point of the defect in the perfect supercell, on a finer mesh, in our DFT code (216 atoms): 27 s on one H200.", "r²SCAN single point of the defect in the perfect supercell, with a search for lower electronic states, in our DFT code (216 atoms): 2,210 s on 8 vCPUs (AMD EPYC).", "r²SCAN single point of the host alone in the perfect supercell, with a search for lower electronic states, in our DFT code (216 atoms): 1,299 s on 8 vCPUs (AMD EPYC).", "RPBE single point of the defect in the perfect supercell, with a search for lower electronic states, in our DFT code (216 atoms): 1,270 s on 8 vCPUs (AMD EPYC).", "RPBE single point of the host alone in the perfect supercell, with a search for lower electronic states, in our DFT code (216 atoms): 767 s on 8 vCPUs (AMD EPYC)."]}